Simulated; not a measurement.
{"material": "amorphous Ge₁₇S₄₃.₂Se₃₉.₈", "family": "chalcogenide glasses", "design": {"Ge": 17, "As": 0, "Sb": 0, "Si": 0, "Ga": 0, "chalcogens": {"S": 52, "Se": 48}}, "nominal_atomic_percent": {"Ge": 17, "S": 43.16, "Se": 39.84}, "method": "One small cell of this glass, which a learned potential quenched from the melt. r²SCAN-D3 in the DFT code relaxed the atoms without spin, in a cell whose volume the potential had set, and HSE06 was run on the result. A gap lies between a cell's highest filled and lowest empty levels at Γ. The gap without tail states leaves about four orbitals per hundred atoms out of each band. The formation energy is from the elements' crystals, with no correction. The quench is many orders of magnitude faster than any real melt's, and the glass has no hydrogen or pores, so a deposited film may be denser or lighter. This composition may crystallise or unmix when it is really melted. In tests r²SCAN-D3 lowered the potential's resting cells by 20 to 75 meV/atom, so the potential's structures are approximate.", "check_against_measurements": "None of these values has been checked against measurements.", "atoms_in_the_cell": {"Ge": 13, "S": 34, "Se": 32}, "shows_crystalline_order": false, "formation_energy_ev_per_atom": -0.071, "r2scan_gap_ev": 1.683, "r2scan_gap_without_tail_states_ev": 1.997, "hse06_gap_ev": 2.351, "hse06_gap_without_tail_states_ev": 2.696, "relaxation": {"converged": true, "steps": 21, "energy_change_ev": -2.978, "largest_force_left_ev_per_angstrom": 0.049}, "structure_from_the_learned_potential": {"cubic_cell_side_angstrom": 13.469, "positions_angstrom": {"Ge": [[9.528, 5.734, 9.184], [5.241, 6.89, 13.353], [12.004, 3.537, 10.66], [13.459, 3.047, 3.779], [6.584, 8.348, 2.721], [2.651, 0.348, 3.66], [9.537, 12.473, 12.271], [7.899, 10.27, 5.408], [4.081, 3.932, 11.482], [9.993, 8.9, 7.608], [4.191, 0.661, 12.209], [11.458, 9.923, 4.57], [0.054, 11.641, 3.159]], "S": [[7.917, 8.59, 6.865], [7.822, 9.037, 0.936], [4.665, 7.594, 1.924], [8.825, 7.336, 0.51], [6.232, 3.619, 2.63], [7.053, 1.97, 3.478], [7.61, 11.557, 11.543], [13.09, 4.707, 5.246], [10.449, 5.235, 7.208], [8.765, 11.82, 8.437], [6.144, 1.157, 11.224], [2.667, 2.202, 11.701], [4.682, 12.766, 8.208], [1.116, 6.149, 2.516], [12.766, 9.565, 2.784], [2.271, 11.652, 3.25], [4.64, 8.684, 8.456], [3.027, 1.532, 1.779], [7.55, 12.364, 1.363], [9.995, 4.462, 10.959], [6.453, 11.748, 13.23], [3.234, 8.185, 7.07], [10.0, 3.786, 3.651], [3.693, 12.092, 11.432], [0.261, 4.645, 11.579], [7.267, 5.622, 8.877], [4.483, 0.314, 0.958], [7.83, 6.744, 3.689], [7.075, 3.651, 8.329], [10.604, 11.054, 7.938], [10.771, 10.712, 12.964], [9.412, 10.34, 3.768], [4.553, 0.22, 4.876], [0.344, 9.251, 8.875]], "Se": [[13.205, 6.733, 11.131], [6.403, 6.093, 5.241], [12.485, 11.951, 5.27], [5.878, 10.053, 4.199], [11.887, 1.556, 11.985], [3.631, 8.145, 10.396], [12.708, 2.897, 8.487], [9.013, 0.396, 0.647], [10.622, 3.042, 7.408], [10.086, 7.947, 9.765], [3.777, 4.908, 9.326], [4.968, 4.551, 4.19], [7.852, 12.383, 6.535], [0.66, 12.042, 13.357], [11.487, 8.035, 5.978], [10.438, 0.365, 10.551], [11.369, 2.164, 2.989], [7.377, 5.813, 13.189], [3.37, 5.467, 13.13], [2.869, 12.645, 9.47], [1.048, 1.364, 5.083], [12.853, 13.222, 1.513], [0.517, 7.052, 8.929], [1.281, 6.069, 4.728], [1.735, 9.816, 7.205], [6.302, 3.218, 11.981], [3.793, 12.138, 6.267], [12.627, 11.075, 11.835], [4.904, 3.301, 8.03], [5.286, 8.792, 11.921], [8.59, 2.681, 4.954], [1.22, 4.005, 1.964]]}}, "structure_relaxed_by_dft": {"cubic_cell_side_angstrom": 13.469, "positions_angstrom": {"Ge": [[9.362, 5.676, 9.086], [5.124, 6.843, 13.291], [11.847, 3.779, 11.111], [0.165, 2.924, 3.873], [6.525, 8.212, 2.565], [2.841, 0.014, 3.719], [9.921, 12.515, 12.333], [7.975, 10.454, 4.971], [3.912, 3.905, 11.394], [9.669, 9.121, 7.71], [3.846, 0.599, 12.074], [11.453, 9.871, 4.714], [0.131, 11.421, 3.379]], "S": [[7.705, 9.055, 6.679], [7.795, 8.624, 0.708], [4.501, 7.707, 1.808], [8.636, 6.825, 0.251], [6.496, 2.982, 2.835], [7.351, 2.024, 4.395], [8.136, 11.231, 11.779], [0.015, 4.636, 5.342], [10.699, 5.228, 7.332], [8.382, 12.177, 7.977], [5.651, 1.099, 10.878], [2.428, 2.307, 11.941], [4.567, 13.174, 8.148], [0.669, 5.893, 2.371], [12.95, 9.287, 3.159], [2.34, 11.33, 3.429], [4.586, 9.116, 8.511], [3.19, 1.286, 1.894], [7.869, 12.247, 1.363], [9.678, 4.314, 10.83], [6.741, 11.896, 13.18], [3.617, 7.984, 7.16], [10.15, 3.91, 3.597], [2.979, 12.26, 11.035], [13.06, 5.292, 12.247], [7.205, 5.618, 8.543], [4.539, 0.218, 0.733], [7.488, 6.587, 3.757], [6.843, 3.576, 8.227], [10.168, 11.239, 8.358], [11.342, 10.799, 12.869], [9.581, 9.936, 3.522], [4.807, 13.378, 4.78], [0.949, 9.073, 8.931]], "Se": [[12.33, 6.932, 10.927], [5.799, 5.8, 4.908], [12.381, 11.97, 5.339], [6.016, 10.248, 3.663], [11.845, 1.823, 12.435], [3.649, 8.762, 10.521], [13.047, 3.354, 9.099], [9.171, 0.438, 0.65], [11.196, 3.111, 7.676], [9.408, 7.967, 9.745], [3.637, 4.92, 9.263], [4.76, 4.174, 3.512], [8.409, 12.655, 5.831], [0.953, 12.656, 0.089], [11.473, 8.268, 6.443], [10.87, 0.484, 10.717], [11.44, 2.139, 3.303], [6.945, 5.335, 0.229], [3.17, 5.618, 12.853], [2.56, 13.232, 9.091], [1.34, 1.222, 5.098], [12.859, 12.974, 1.731], [0.201, 6.913, 9.018], [1.457, 6.043, 4.399], [1.644, 9.095, 6.894], [6.1, 3.068, 11.842], [4.514, 11.862, 6.383], [13.223, 11.216, 11.938], [4.729, 3.609, 7.64], [5.617, 8.629, 11.809], [8.806, 3.5, 5.273], [1.287, 3.805, 1.928]]}}, "run_times": ["a learned potential's quench at 0.5 K/ps in LAMMPS, 4 melts to a run, 4 runs (399 to 401 atoms): 5,417 to 5,531 s each on 4 vCPUs (AMD EPYC).", "a learned potential's quench of 6 small cells in LAMMPS (81 atoms): 230 s on 4 vCPUs (AMD EPYC).", "r²SCAN-D3 relaxation, 6 runs (79 to 81 atoms): 160 to 643 s each on 16 vCPUs (AMD EPYC, Intel Xeon).", "r²SCAN-D3 single point, 6 runs (79 to 81 atoms): 9 to 18 s each on 16 vCPUs (AMD EPYC, Intel Xeon).", "HSE06 single point, 6 runs (79 to 81 atoms): 24 to 82 s each on 16 vCPUs (AMD EPYC, Intel Xeon)."]}